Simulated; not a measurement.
{"material": "Im-3m Ta(110) on P-3m1 Ge₂Sb₂Te₅(0001)", "family": "metals on semiconductors and insulators", "design": {"substrate": "Ge2Sb2Te5", "film": "Ta", "fit": 1}, "method": "One abrupt interface between two stoichiometric slabs in vacuum, at 0 K, with the film strained to the substrate. Indices are on the axes of each space group's standard setting. Each crystal was relaxed beforehand in r²SCAN+rVV10 in VASP. The learned potential PET-MAD ranked its faces and endings, and with D3 chose the arrangement, and but for magnetic metals and some other magnets set the film's thinning and inner displacements and each slab's far face, which DFT holds as they are. r²SCAN+rVV10 in our DFT code (PAW, 480 eV, dipole correction) relaxed up to 6 Å on each side of the interface, and the same atoms of each slab alone, for up to three pairs of endings. The values are those of the pair with the highest work of separation less the cost of its two cuts, which is the potential's less what the bare slabs gain in DFT. Band edges are those of the unstrained bulk crystals in HSE06, plus any spin–orbit shift from r²SCAN in VASP, lined up by the atoms' potentials in each slab's middle, and followed to the interface along any field there.", "check_against_measurements": {"summary": "The barriers were compared with published measurements on 249 pairs, whatever face was measured and with a pair's two barriers related by its measured gap, and were 0.45 eV off for electrons and 0.53 for holes (root mean square), with the largest misses on wide gaps. Their differences between two substrates under one metal beat predicting none, though for electrons only narrowly without the gaps of over 5 eV, but those between two metals on one substrate didn't: they were 0.44 eV off against 0.38, though 70% of those measured at 0.2 eV or more had the right sign. The works were compared with those of 62 pairs, mostly from liquid drops on ceramics or glass and then raised by 28% (the median by which the solid metals' calculated surface energies exceed their liquids' measured surface tensions), and were 0.76 J/m² too high on average, most of all on nitrides, SiC and diamond, and their differences were worse than predicting none (1.04 against 0.54 J/m²). The dipole is unchecked. Where two metals' barriers were calculated to differ by 0.65 eV or more, the measured difference was typically a third of that, so a ranking of metals is the calculation's, and may not hold in real contacts. The 25 electron barriers that were calculated at 0.6 eV or less, with 1.5 eV or more for holes, were 0.5 eV too low on average. About a fifth of the library was added after this comparison: most of its magnets, ordered alloys and semimetals, every crystal of over 24 atoms, and those with Pr, Nd or a noble gas. Eleven electron barriers with those metals, seven of them Cr's, were then 0.77 eV off, or 0.43 without Cr on BN, which was 2.2 eV too low. Three more were stopped unfinished.", "properties": {"electron barrier": {"bar": "missed, with an error in a change of substrate of 0.63 eV, against a bar of 0.40 and 1.31 for predicting no change", "least_change_taken_as_resolved": "0.65 eV"}, "hole barrier": {"bar": "missed, with an error in a change of substrate of 0.80 eV, against a bar of 0.40 and 1.71 for predicting no change", "least_change_taken_as_resolved": "0.8 eV"}}, "failed": {"a barrier's change between two metals on one substrate": "an error of 0.44 eV, against a bar of 0.40 and 0.38 for predicting no change", "work of separation": "an error in a change of 1.04 J/m², against a bar of 0.45 and 0.54 for predicting no change"}}, "known_limit": "Against measurements of liquid metals on crystals with a gap, this method's works of separation did worse than predicting no change. They are those of ideal, clean faces, and can be many times the measured ones, above all on diamond, SiC and nitrides.", "warnings": ["Spin–orbit coupling may close or invert Ge₂Sb₂Te₅'s gap, which these edges don't allow for, so they may be out by a few tenths of an eV.", "Ge₂Sb₂Te₅ is a small ordered cell, which stands for a crystal whose mixed atoms are usually disordered. Its gap and band edges may differ from a random one's by a few tenths of an eV.", "Nothing tests how far the two crystals would react in time, or whether this interface could be grown. Other faces, endings or oxygen contents can give very different values."], "caution": "Some of these results are doubtful; see the notes after them.", "substrate": {"formula": "Ge2Sb2Te5", "space_group": "P-3m1", "lattice_lengths_A": [4.243, 4.243, 17.33], "face": "(0001)", "cells_in_the_ending": 1, "outer_planes_before_relaxing": "Te, Sb at 1.7 Å", "on_the_relaxed_bare_face": "each element's outermost atom lies at a depth of 0.0 Å for Te, 1.7 Å for Sb and 5.4 Å for Ge", "hse06_gap_eV": 0.33, "r2scan_rvv10_gap_without_spin_orbit_coupling_eV": 0.37, "spin_orbit_coupling_included": true, "bare_ionisation_energy_eV": 4.69, "bare_electron_affinity_eV": 4.36}, "film": {"formula": "Ta", "space_group": "Im-3m", "lattice_lengths_A": [3.294, 3.294, 3.294], "face": "(110)", "cells_in_the_ending": 1, "outer_planes_before_relaxing": "Ta, Ta at 2.3 Å", "note": "The lattice lengths are the unstrained crystal's, and the bare levels the strained film's.", "bare_work_function_eV": 4.92}, "fit": "8 cells of Ta(110) on 4 of Ge₂Sb₂Te₅(0001), with [3-31] along [1-100], in 62.4 Å² and 112 atoms; the film is strained by +3.6% and −1.9% in the plane and −0.8% along its normal", "values": {"electron_barrier_eV": 0.11, "hole_barrier_eV": 0.22, "work_of_separation_J_per_m2": 2.49, "shortest_distance_across_A": 2.73, "interface_dipole_eV": 0.45}, "standard_errors": {}, "definitions": {"electron_barrier_eV": "The substrate's conduction edge less the Fermi level.", "hole_barrier_eV": "The Fermi level less the substrate's valence edge.", "work_of_separation_J_per_m2": "The energy to part the interface into two relaxed slabs, with the film still strained.", "shortest_distance_across_A": "The shortest distance between an atom of the substrate and one of the film.", "interface_dipole_eV": "How far joining raises the film's levels against the substrate's, from where a common vacuum level puts them."}, "search": ["the learned potential PET-MAD, with D3's dispersion, relaxed 32 placings, and has a work of separation of 2.42 J/m² for this one", "Ge₂Sb₂Te₅ ends, before relaxing and in one cell of its face, in Te, Sb at 1.7 Å"], "other_endings": [], "bonding": "shortest distance across 2.73 Å (Ta–Te, the film's atom first); contacts within 1.17 times their covalent radii and 0.7 Å of both atoms' shortest: Ta–Te 22.4 per nm² at 2.73–3.42 Å, Ta–Sb 6.4 per nm² at 2.76–3.40 Å", "structure": {"cell_A": [[0.0, 7.35, 0.0], [-8.487, 0.0, 0.0], [0.0, 0.0, 57.6]], "symbols": "Te Sb Te Ge Te Ge Te Sb Te Te Sb Te Ge Te Ge Te Sb Te Te Sb Te Ge Te Ge Te Sb Te Te Sb Te Ge Te Ge Te Sb Te Te Sb Te Ge Te Ge Te Sb Te Te Sb Te Ge Te Ge Te Sb Te Te Sb Te Ge Te Ge Te Sb Te Te Sb Te Ge Te Ge Te Sb Te Ta Ta Ta Ta Ta Ta Ta Ta Ta Ta Ta Ta Ta Ta Ta Ta Ta Ta Ta Ta Ta Ta Ta Ta Ta Ta Ta Ta Ta Ta Ta Ta Ta Ta Ta Ta Ta Ta Ta Ta", "substrate_atoms": 72, "positions_from_the_learned_potential_A": [[-2.12, 1.23, 7.14], [-4.24, 0.0, 8.84], [-4.24, 2.45, 10.86], [-2.12, 1.22, 12.52], [-4.24, -0.0, 14.24], [-4.24, 2.45, 15.96], [-2.12, 1.22, 17.62], [-4.24, -0.0, 19.65], [-4.24, 2.45, 21.35], [-2.12, 1.22, 24.46], [-4.24, -0.0, 26.16], [-4.24, 2.45, 28.19], [-2.12, 1.22, 29.85], [-4.24, -0.0, 31.57], [-4.24, 2.45, 33.29], [-2.2, 1.2, 35.29], [-4.14, 7.04, 36.94], [-5.26, 1.8, 39.02], [-4.24, 4.9, 7.14], [-6.36, 3.68, 8.84], [-6.36, 6.13, 10.86], [-4.24, 4.9, 12.52], [-6.36, 3.67, 14.24], [-6.36, 6.12, 15.96], [-4.24, 4.9, 17.62], [-6.36, 3.67, 19.65], [-6.36, 6.12, 21.35], [-4.24, 4.9, 24.46], [-6.36, 3.67, 26.16], [-6.36, 6.12, 28.19], [-4.24, 4.9, 29.85], [-6.36, 3.67, 31.57], [-6.36, 6.12, 33.29], [-4.34, 4.85, 34.99], [-6.49, 3.63, 36.77], [-6.46, 5.68, 39.23], [-6.36, 1.23, 7.14], [-8.48, 0.0, 8.84], [-8.48, 2.45, 10.86], [-6.36, 1.22, 12.52], [0.0, 0.0, 14.24], [0.0, 2.45, 15.96], [-6.36, 1.22, 17.62], [0.0, 0.0, 19.65], [0.0, 2.45, 21.35], [-6.36, 1.22, 24.46], [0.0, 0.0, 26.16], [0.0, 2.45, 28.19], [-6.36, 1.22, 29.85], [0.0, 0.0, 31.57], [0.0, 2.45, 33.29], [-6.25, 1.2, 34.97], [-8.38, 0.14, 36.74], [-0.39, 2.78, 38.97], [-8.48, 4.9, 7.14], [-2.12, 3.68, 8.84], [-2.12, 6.13, 10.86], [0.0, 4.9, 12.52], [-2.12, 3.67, 14.24], [-2.12, 6.12, 15.96], [0.0, 4.9, 17.62], [-2.12, 3.67, 19.65], [-2.12, 6.12, 21.35], [0.0, 4.9, 24.46], [-2.12, 3.67, 26.16], [-2.12, 6.12, 28.19], [0.0, 4.9, 29.85], [-2.12, 3.67, 31.57], [-2.12, 6.12, 33.29], [-0.03, 5.01, 35.11], [-3.44, 4.43, 39.06], [-1.33, 6.58, 39.28], [-7.06, 3.14, 50.46], [-0.16, 3.6, 48.28], [-7.05, 3.14, 45.93], [-0.14, 3.58, 43.53], [-7.04, 3.12, 41.13], [-8.12, 5.9, 50.46], [-1.22, 6.35, 48.28], [-8.12, 5.89, 45.93], [-1.23, 6.36, 43.62], [-8.12, 5.92, 41.4], [-0.69, 1.3, 50.46], [-2.28, 1.76, 48.28], [-0.69, 1.3, 45.93], [-2.27, 1.76, 43.62], [-0.7, 1.29, 41.32], [-1.75, 4.06, 50.46], [-3.34, 4.52, 48.28], [-1.75, 4.05, 45.93], [-3.31, 4.5, 43.61], [-1.72, 4.06, 41.22], [-2.81, 6.81, 50.46], [-4.4, 7.27, 48.28], [-2.81, 6.81, 45.93], [-4.43, 7.29, 43.67], [-2.92, 6.84, 41.47], [-3.87, 2.22, 50.46], [-5.46, 2.68, 48.28], [-3.87, 2.22, 45.93], [-5.48, 2.68, 43.55], [-3.81, 2.25, 41.36], [-4.93, 4.98, 50.46], [-6.52, 5.44, 48.28], [-4.93, 4.97, 45.93], [-6.52, 5.42, 43.63], [-4.91, 4.97, 41.39], [-5.99, 0.38, 50.46], [-7.58, 0.84, 48.28], [-5.99, 0.38, 45.93], [-7.59, 0.84, 43.59], [-5.97, 0.36, 41.35]], "relaxed_positions_A": [[-2.12, 1.23, 7.14], [-4.24, 0.0, 8.84], [-4.24, 2.45, 10.86], [-2.12, 1.22, 12.52], [-4.24, 0.0, 14.24], [-4.24, 2.45, 15.96], [-2.12, 1.22, 17.62], [-4.24, 0.0, 19.65], [-4.24, 2.45, 21.35], [-2.12, 1.22, 24.46], [-4.24, 0.0, 26.16], [-4.24, 2.45, 28.19], [-2.12, 1.22, 29.85], [-4.24, 0.0, 31.57], [-4.24, 2.45, 33.29], [-2.12, 1.21, 34.96], [-4.93, 6.43, 37.1], [-5.39, 1.48, 39.28], [-4.24, 4.9, 7.14], [-6.36, 3.68, 8.84], [-6.36, 6.13, 10.86], [-4.24, 4.9, 12.52], [-6.36, 3.67, 14.24], [-6.36, 6.12, 15.96], [-4.24, 4.9, 17.62], [-6.36, 3.67, 19.65], [-6.36, 6.12, 21.35], [-4.24, 4.9, 24.46], [-6.36, 3.67, 26.16], [-6.36, 6.12, 28.19], [-4.24, 4.9, 29.85], [-6.36, 3.67, 31.57], [-6.36, 6.12, 33.29], [-4.19, 4.89, 34.84], [-7.24, 3.23, 37.01], [-7.45, 5.97, 39.53], [-6.36, 1.23, 7.14], [-8.48, 0.0, 8.84], [-8.48, 2.45, 10.86], [-6.36, 1.22, 12.52], [0.0, 0.0, 14.24], [0.0, 2.45, 15.96], [-6.36, 1.22, 17.62], [0.0, 0.0, 19.65], [0.0, 2.45, 21.35], [-6.36, 1.22, 24.46], [0.0, 0.0, 26.16], [0.0, 2.45, 28.19], [-6.36, 1.22, 29.85], [0.0, 0.0, 31.57], [0.0, 2.45, 33.29], [-6.27, 1.26, 35.0], [-8.54, 0.59, 36.75], [-1.26, 3.33, 39.31], [-8.48, 4.9, 7.14], [-2.12, 3.68, 8.84], [-2.12, 6.13, 10.86], [0.0, 4.9, 12.52], [-2.12, 3.67, 14.24], [-2.12, 6.12, 15.96], [0.0, 4.9, 17.62], [-2.12, 3.67, 19.65], [-2.12, 6.12, 21.35], [0.0, 4.9, 24.46], [-2.12, 3.67, 26.16], [-2.12, 6.12, 28.19], [0.0, 4.9, 29.85], [-2.12, 3.67, 31.57], [-2.12, 6.12, 33.29], [0.0, 4.85, 34.98], [-4.39, 4.77, 39.41], [-2.05, 7.24, 39.42], [-8.02, 3.7, 50.72], [-1.12, 4.16, 48.53], [-8.02, 3.69, 46.18], [-1.12, 4.15, 43.84], [-8.0, 3.68, 41.52], [-9.08, 6.45, 50.72], [-2.19, 6.91, 48.53], [-9.08, 6.45, 46.18], [-2.21, 6.92, 43.87], [-9.1, 6.45, 41.67], [-1.66, 1.86, 50.72], [-3.25, 2.32, 48.53], [-1.66, 1.86, 46.18], [-3.25, 2.32, 43.9], [-1.65, 1.82, 41.59], [-2.72, 4.62, 50.72], [-4.31, 5.07, 48.53], [-2.72, 4.61, 46.18], [-4.27, 5.07, 43.88], [-2.64, 4.61, 41.53], [-3.78, 7.37, 50.72], [-5.37, 7.83, 48.53], [-3.78, 7.37, 46.18], [-5.37, 7.84, 43.84], [-3.86, 7.41, 41.49], [-4.84, 2.78, 50.72], [-6.43, 3.24, 48.53], [-4.84, 2.77, 46.18], [-6.42, 3.25, 43.87], [-4.81, 2.83, 41.61], [-5.9, 5.53, 50.72], [-7.49, 5.99, 48.53], [-5.9, 5.53, 46.18], [-7.49, 6.0, 43.92], [-5.86, 5.54, 41.7], [-6.96, 0.94, 50.72], [-8.55, 1.4, 48.53], [-6.96, 0.94, 46.18], [-8.54, 1.39, 43.88], [-6.99, 0.95, 41.54]], "largest_force_eV_per_A": 0.048}, "notes_on_the_results": {"warnings": ["The joined cell has rearranged, moving an atom of Sb in Ge₂Sb₂Te₅ by 3.5 Å, and another search could end elsewhere."]}, "run_times": ["structure search with the learned potential PET-MAD and D3 (112 atoms): 151 s on 16 vCPUs (AMD EPYC).", "r²SCAN+rVV10 potentials and edges of a bulk crystal in our DFT code (9 atoms): 9 s on 16 vCPUs (AMD EPYC).", "HSE06 band edges of a bulk crystal in our DFT code (9 atoms): 17 s on 16 vCPUs (AMD EPYC).", "r²SCAN+rVV10 relaxation of a slab in our DFT code, 4 runs (40 to 112 atoms): 30 to 1,179 s each on 16 vCPUs (AMD EPYC, Intel Xeon).", "r²SCAN+rVV10 single point of a slab in our DFT code, 3 runs (40 to 112 atoms): 25 to 379 s each on 16 vCPUs (AMD EPYC, Intel Xeon)."]}